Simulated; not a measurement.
{"series": "Thermal ALD on D0₂₃-ZrAl₃(110) from ZrI4", "what_changes": "the co-reactant", "about": "These values are gathered from the members' own records, and the series may have further members that aren't given here. A pair of members is compared in the methods that have both. The methods disagree on it if two put it in opposite orders, each by more than any stated margin, and it's otherwise too close to tell if one is within that margin. Signs are counted likewise. A percentage is null where the mean size is within the margin. Agreement between methods doesn't show that they're right.", "quantities": [{"quantity": "the lowest temperature at which the film grows, limited or not, in K", "methods_and_checks": ["Our own mean-field simulations of thermal ALD on one face of the film, every 25 °C from 50 to 650 °C, with rate constants from plane-wave DFT: rev-vdW-DF2's structures and vibrations, and each functional's single points. Doses are 10 Pa of the precursor for 2 s and 100 Pa of each co-reactant for 10 s. optB88-vdW is close kin to rev-vdW-DF2, and RPBE has no dispersion, which can give a molecule a false barrier to landing. The model has only the film's own surface and buries free carbon only where a quantity says so, so it can miss the decomposition that ends a real window. It assumes that by-products never return, so that an uphill cycle can run, that a dose of Si or B limits itself, and that just one layer of a compound film can react in a cycle, and mixes freely. It also assumes that H and a co-reactant's own species don't crowd the precursor's, though in DFT's layers they do. Many windows rest on that, so a note gives rev-vdW-DF2's value with shared crowding where it differs. Each cycle has its own list of steps, whose choice can change a carbon-bearing precursor's growth hundreds of times, and decide whether there is any. A full layer can jam, since a step's products need their whole size in it, which can give a false lack of growth. Growth can be very sensitive to those sizes: making one residue 7% smaller cut one cycle's a hundredfold, and giving fragments that differ only in H their own sizes, in place of one, moved some onsets by over 200 K, in several functionals alike. Growth counts as the film's where it's near its composition, the precursor doesn't go on depositing with its residues, and no one foreign solid stays favoured, with over one atom a nm² of its foreign elements on the face, through all the doses (in unlimited growth, the precursor's) of the last cycle, or of most of the last ones where they swing. One usually is after some dose, so a real film may be impure. Growth doesn't count as self-limited where a longer dose of the precursor, or of a co-reactant with Al or Zn, was found to raise the deposit steeply, to several layers. All four functionals put every checked deposition from a halide, a carbonyl or RuO4 too far uphill, by about half of its enthalpy's mean size, so a lack of growth, or etching, may be false even where they agree. This model missed our pass mark against published processes (70% of each outcome right, and temperatures within 50 K, better than guessing their median and 75% in order). So did an earlier version, whose cases guided its changes. It ran at its own doses, on flat faces, and is fitted to no case, but wasn't built blind to any. Growth counted, self-limited or not, at any temperature that the paper tried, unless one foreign solid stayed favoured. The figures are rev-vdW-DF2's. Its new cases are too few for a pass. Of 6 processes that grew the metal, it grew it in 3, but all of those are just old cases with one more dose. In 6 that grew an oxide or a nitride, it grew no metal, but nothing else either. For 7 precursors, its temperatures of decomposition were a mean 219 K from the published ones (42% of the absolute temperature; +162 K with its sign), or 120 K (23%; +40 K) if their carbon can become graphite, against 85 K for guessing their median. Many of the published ones are only upper bounds, and one is disputed. On the old cases, which are no test of the changes, it grew the metal in 19 of the 24 that did (RPBE in 4, and rev-vdW-DF2 in 2 if every adsorbate crowds every other), and wrongly in 3 of the 11 that didn't. It was off by 78 K (16%; +58 K) in 18 lowest reported temperatures of growth, against 47 K for guessing, and by 267 K (50%; +255 K) in 8 of decomposition, or 126 K (24%; +37 K) with graphite, against 86 K. Temperatures outside 50 to 650 °C count as those ends, and without graphite 9 of the 15 precursors didn't decompose below 650 °C. Most of the processes that grew the metal burn the ligands of Ru, Rh or Ir, and none confirms the model's growth from a chloride, or of a silicide or an aluminide. The model also missed our pass mark on published processes for Co, Cu, Ni, Pt, W and four nitrides, with no silicide or aluminide among them. They were listed beforehand, but the model was then changed after runs on closely related cycles, and a few weren't calculated. In rev-vdW-DF2 it grew the metal in 13 of 15 that did (7 if every adsorbate crowds every other, and 4 in RPBE), though two of those were only a Cu precursor's own decomposition. The count stayed at 13 until more of nitrogen's steps were added, which made it 14, but that came after these results had been seen, so the gain is no test. It grew the metal in just 2 of 12 more that had been set aside as poorer tests. It grew a conducting nitride in 2 of 10 that did, and only from 450 °C. Of 28 that gave an oxide, another nitride or nothing, it wrongly grew the conductor in 11 (4 with that crowding), and nothing in 14. With O₂ or O₃ as the only co-reactant, all 12 processes of Co, Cu, Ni and W really gave oxides, but it gave the metal in 7. It was off by a mean 122 K (23% of the absolute temperature; +89 K with its sign) in 11 lowest reported temperatures of growth, most of all on the nitrides, against 79 K for guessing their median. In 11 temperatures of decomposition, many only bounds and none on Cu or Ni, it was off by 264 K (51%; +264 K), or 135 K (26%; +84 K) with graphite, against 66 K. Those figures count as 650 °C the 2 that didn't grow below that, and the 7 that didn't decompose (1 with graphite)."], "members": [{"member": "Al(C2H5)3", "note": "None up to 923 K in rev-vdW-DF2, r²SCAN+rVV10 and optB88-vdW. With shared crowding, 348 K. The cycles already deposit from 523 K in rev-vdW-DF2 (solid ZrC), 398 K in r²SCAN+rVV10 (solid ZrC), 323 K in optB88-vdW (solid ZrH2) and 498 K in RPBE (solid ZrC), and only the favouring of that solid keeps this from counting. How much of it would form wasn't calculated. Growth counts as self-limited at 125 °C in optB88-vdW, but may not be saturated, since at up to 100 K less the deposit rises steeply with a longer dose. At 50 °C in rev-vdW-DF2 the cycles don't settle, but swing, and their mean is given. Such swings need the model's uniform layer, and may not be real. In rev-vdW-DF2 at 275 and 350 to 400 °C a dose converts or removes nearly all of the main solid in the one layer within reach, so with a deeper reach it might go on.", "RPBE": 573.0}, {"member": "Al(CH3)2Cl and then H2", "note": "None up to 923 K in r²SCAN+rVV10 and optB88-vdW. With shared crowding, none. The cycles already deposit from 548 K in rev-vdW-DF2 (solid ZrC) and 523 K in r²SCAN+rVV10 (solid ZrC), and only the favouring of that solid keeps this from counting. How much of it would form wasn't calculated. No calculated solid limits how fast AlHCl2 can leave, so that volatility is assumed. Up to 400 °C the film is etched as ZrCl4 in only some functionals (275 to 400 °C in optB88-vdW; 275 to 325 °C in RPBE), so that may be their error. In rev-vdW-DF2 at 275 to 400 °C a dose converts or removes nearly all of the main solid in the one layer within reach, so with a deeper reach it might go on.", "rev-vdW-DF2": 723.0, "RPBE": 623.0}, {"member": "Al(CH3)3", "note": "None up to 923 K in rev-vdW-DF2, r²SCAN+rVV10 and optB88-vdW. The cycles already deposit from 523 K in rev-vdW-DF2 (solid ZrC), 523 K in r²SCAN+rVV10 (solid ZrC), 548 K in optB88-vdW (solid ZrC) and 523 K in RPBE (solid ZrC), and only the favouring of that solid keeps this from counting. How much of it would form wasn't calculated. In rev-vdW-DF2 at 275 to 400 °C a dose converts or removes nearly all of the main solid in the one layer within reach, so with a deeper reach it might go on.", "RPBE": 573.0}, {"member": "Al(CH3)3 and then H2", "note": "None up to 923 K in r²SCAN+rVV10 and optB88-vdW. The cycles already deposit from 548 K in rev-vdW-DF2 (solid ZrC), 373 K in r²SCAN+rVV10 (solid ZrC) and 648 K in optB88-vdW (solid ZrC), and only the favouring of that solid keeps this from counting. How much of it would form wasn't calculated. In rev-vdW-DF2 at 300 to 400 °C a dose converts or removes nearly all of the main solid in the one layer within reach, so with a deeper reach it might go on.", "rev-vdW-DF2": 723.0, "RPBE": 573.0}, {"member": "Al(CH3CH(CH2)CH3)3", "note": "None up to 923 K in rev-vdW-DF2, r²SCAN+rVV10 and optB88-vdW. The cycles already deposit from 348 K in r²SCAN+rVV10 (solid ZrH2) and 348 K in optB88-vdW (solid ZrH2), and only the favouring of that solid keeps this from counting. How much of it would form wasn't calculated. In rev-vdW-DF2 at 250 to 400 °C a dose converts or removes nearly all of the main solid in the one layer within reach, so with a deeper reach it might go on.", "RPBE": 448.0}, {"member": "Al(N(CH3)2)3 and then H2", "note": "None up to 923 K in rev-vdW-DF2, r²SCAN+rVV10 and optB88-vdW. In rev-vdW-DF2 and r²SCAN+rVV10 it may lie at a temperature above 673 K whose equations couldn't be integrated. With shared crowding, 873 K. The cycles already deposit from 498 K in rev-vdW-DF2 (solid ZrC), 523 K in r²SCAN+rVV10 (solid ZrC) and 498 K in optB88-vdW (solid ZrC), and only the favouring of that solid keeps this from counting. How much of it would form wasn't calculated. In rev-vdW-DF2 the equations couldn't be integrated at some temperatures up to 400 °C, which count as giving no growth. At 325 °C in r²SCAN+rVV10; 325 °C in optB88-vdW the cycles don't settle, but swing, and their mean is given. Such swings need the model's uniform layer, and may not be real. In rev-vdW-DF2 at 325 to 350 °C a dose converts or removes nearly all of the main solid in the one layer within reach, so with a deeper reach it might go on. Near or below the simulated amounts of N*, DFT's layers rebuild the face or react, so their saturation is unsure, and a real face may go on reacting.", "RPBE": 473.0}, {"member": "AlCl3 and then H2", "note": "None up to 923 K in rev-vdW-DF2, r²SCAN+rVV10, optB88-vdW and RPBE. In rev-vdW-DF2 at 325 to 400 °C a dose converts or removes nearly all of the main solid in the one layer within reach, so with a deeper reach it might go on."}, {"member": "AlH3(N(CH3)3)", "note": "None up to 923 K in rev-vdW-DF2, r²SCAN+rVV10, optB88-vdW and RPBE. No calculated solid limits how fast AlHI2 and AlH2I can leave, so that volatility is assumed. In rev-vdW-DF2 at 250 to 400 °C a dose converts or removes nearly all of the main solid in the one layer within reach, so with a deeper reach it might go on."}, {"member": "AlI3 and then H2", "note": "None up to 923 K in rev-vdW-DF2, r²SCAN+rVV10, optB88-vdW and RPBE. In rev-vdW-DF2 at 300 to 400 °C a dose converts or removes nearly all of the main solid in the one layer within reach, so with a deeper reach it might go on. Near or below the simulated amounts of I*, DFT's layers rebuild the face or react, so their saturation is unsure, and a real face may go on reacting."}], "agreement": {"margin": 25.0, "RPBE against rev-vdW-DF2": {"on_each_member's_sign": {"agree": 2, "disagree": 0}, "on_each_pair's_order": {"agree": 0, "disagree": 0, "too_close_to_tell": 1}, "mean_difference": -125.0, "mean_absolute_difference_as_percent_of_the_mean_size": 17.3, "mean_absolute_difference_in_changes_between_members_as_percent_of_their_mean_size": null}}}, {"quantity": "the width of the film's window of self-limited growth up to 400 °C, in K (25 for each temperature in it)", "methods_and_checks": ["Our own mean-field simulations of thermal ALD on one face of the film, every 25 °C from 50 to 650 °C, with rate constants from plane-wave DFT: rev-vdW-DF2's structures and vibrations, and each functional's single points. Doses are 10 Pa of the precursor for 2 s and 100 Pa of each co-reactant for 10 s. optB88-vdW is close kin to rev-vdW-DF2, and RPBE has no dispersion, which can give a molecule a false barrier to landing. The model has only the film's own surface and buries free carbon only where a quantity says so, so it can miss the decomposition that ends a real window. It assumes that by-products never return, so that an uphill cycle can run, that a dose of Si or B limits itself, and that just one layer of a compound film can react in a cycle, and mixes freely. It also assumes that H and a co-reactant's own species don't crowd the precursor's, though in DFT's layers they do. Many windows rest on that, so a note gives rev-vdW-DF2's value with shared crowding where it differs. Each cycle has its own list of steps, whose choice can change a carbon-bearing precursor's growth hundreds of times, and decide whether there is any. A full layer can jam, since a step's products need their whole size in it, which can give a false lack of growth. Growth can be very sensitive to those sizes: making one residue 7% smaller cut one cycle's a hundredfold, and giving fragments that differ only in H their own sizes, in place of one, moved some onsets by over 200 K, in several functionals alike. Growth counts as the film's where it's near its composition, the precursor doesn't go on depositing with its residues, and no one foreign solid stays favoured, with over one atom a nm² of its foreign elements on the face, through all the doses (in unlimited growth, the precursor's) of the last cycle, or of most of the last ones where they swing. One usually is after some dose, so a real film may be impure. Growth doesn't count as self-limited where a longer dose of the precursor, or of a co-reactant with Al or Zn, was found to raise the deposit steeply, to several layers. All four functionals put every checked deposition from a halide, a carbonyl or RuO4 too far uphill, by about half of its enthalpy's mean size, so a lack of growth, or etching, may be false even where they agree. This model missed our pass mark against published processes (70% of each outcome right, and temperatures within 50 K, better than guessing their median and 75% in order). So did an earlier version, whose cases guided its changes. It ran at its own doses, on flat faces, and is fitted to no case, but wasn't built blind to any. Growth counted, self-limited or not, at any temperature that the paper tried, unless one foreign solid stayed favoured. The figures are rev-vdW-DF2's. Its new cases are too few for a pass. Of 6 processes that grew the metal, it grew it in 3, but all of those are just old cases with one more dose. In 6 that grew an oxide or a nitride, it grew no metal, but nothing else either. For 7 precursors, its temperatures of decomposition were a mean 219 K from the published ones (42% of the absolute temperature; +162 K with its sign), or 120 K (23%; +40 K) if their carbon can become graphite, against 85 K for guessing their median. Many of the published ones are only upper bounds, and one is disputed. On the old cases, which are no test of the changes, it grew the metal in 19 of the 24 that did (RPBE in 4, and rev-vdW-DF2 in 2 if every adsorbate crowds every other), and wrongly in 3 of the 11 that didn't. It was off by 78 K (16%; +58 K) in 18 lowest reported temperatures of growth, against 47 K for guessing, and by 267 K (50%; +255 K) in 8 of decomposition, or 126 K (24%; +37 K) with graphite, against 86 K. Temperatures outside 50 to 650 °C count as those ends, and without graphite 9 of the 15 precursors didn't decompose below 650 °C. Most of the processes that grew the metal burn the ligands of Ru, Rh or Ir, and none confirms the model's growth from a chloride, or of a silicide or an aluminide. The model also missed our pass mark on published processes for Co, Cu, Ni, Pt, W and four nitrides, with no silicide or aluminide among them. They were listed beforehand, but the model was then changed after runs on closely related cycles, and a few weren't calculated. In rev-vdW-DF2 it grew the metal in 13 of 15 that did (7 if every adsorbate crowds every other, and 4 in RPBE), though two of those were only a Cu precursor's own decomposition. The count stayed at 13 until more of nitrogen's steps were added, which made it 14, but that came after these results had been seen, so the gain is no test. It grew the metal in just 2 of 12 more that had been set aside as poorer tests. It grew a conducting nitride in 2 of 10 that did, and only from 450 °C. Of 28 that gave an oxide, another nitride or nothing, it wrongly grew the conductor in 11 (4 with that crowding), and nothing in 14. With O₂ or O₃ as the only co-reactant, all 12 processes of Co, Cu, Ni and W really gave oxides, but it gave the metal in 7. It was off by a mean 122 K (23% of the absolute temperature; +89 K with its sign) in 11 lowest reported temperatures of growth, most of all on the nitrides, against 79 K for guessing their median. In 11 temperatures of decomposition, many only bounds and none on Cu or Ni, it was off by 264 K (51%; +264 K), or 135 K (26%; +84 K) with graphite, against 66 K. Those figures count as 650 °C the 2 that didn't grow below that, and the 7 that didn't decompose (1 with graphite)."], "members": [{"member": "Al(C2H5)3", "note": "With shared crowding, 25 K. Growth counts as self-limited at 125 °C in optB88-vdW, but may not be saturated, since at up to 100 K less the deposit rises steeply with a longer dose. At 50 °C in rev-vdW-DF2 the cycles don't settle, but swing, and their mean is given. Such swings need the model's uniform layer, and may not be real. In rev-vdW-DF2 at 275 and 350 to 400 °C a dose converts or removes nearly all of the main solid in the one layer within reach, so with a deeper reach it might go on.", "rev-vdW-DF2": 0.0, "r²SCAN+rVV10": 0.0, "optB88-vdW": 0.0, "RPBE": 0.0}, {"member": "Al(CH3)2Cl and then H2", "note": "No calculated solid limits how fast AlHCl2 can leave, so that volatility is assumed. Up to 400 °C the film is etched as ZrCl4 in only some functionals (275 to 400 °C in optB88-vdW; 275 to 325 °C in RPBE), so that may be their error. In rev-vdW-DF2 at 275 to 400 °C a dose converts or removes nearly all of the main solid in the one layer within reach, so with a deeper reach it might go on.", "rev-vdW-DF2": 0.0, "r²SCAN+rVV10": 0.0, "optB88-vdW": 0.0, "RPBE": 0.0}, {"member": "Al(CH3)3", "note": "In rev-vdW-DF2 at 275 to 400 °C a dose converts or removes nearly all of the main solid in the one layer within reach, so with a deeper reach it might go on.", "rev-vdW-DF2": 0.0, "r²SCAN+rVV10": 0.0, "optB88-vdW": 0.0, "RPBE": 0.0}, {"member": "Al(CH3)3 and then H2", "note": "In rev-vdW-DF2 at 300 to 400 °C a dose converts or removes nearly all of the main solid in the one layer within reach, so with a deeper reach it might go on.", "rev-vdW-DF2": 0.0, "r²SCAN+rVV10": 0.0, "optB88-vdW": 0.0}, {"member": "Al(CH3CH(CH2)CH3)3", "note": "In rev-vdW-DF2 at 250 to 400 °C a dose converts or removes nearly all of the main solid in the one layer within reach, so with a deeper reach it might go on.", "rev-vdW-DF2": 0.0, "r²SCAN+rVV10": 0.0, "optB88-vdW": 0.0, "RPBE": 0.0}, {"member": "Al(N(CH3)2)3 and then H2", "note": "In rev-vdW-DF2 the equations couldn't be integrated at some temperatures up to 400 °C, which count as giving no growth. At 325 °C in r²SCAN+rVV10; 325 °C in optB88-vdW the cycles don't settle, but swing, and their mean is given. Such swings need the model's uniform layer, and may not be real. In rev-vdW-DF2 at 325 to 350 °C a dose converts or removes nearly all of the main solid in the one layer within reach, so with a deeper reach it might go on. Near or below the simulated amounts of N*, DFT's layers rebuild the face or react, so their saturation is unsure, and a real face may go on reacting.", "rev-vdW-DF2": 0.0, "r²SCAN+rVV10": 0.0, "optB88-vdW": 0.0, "RPBE": 0.0}, {"member": "AlCl3 and then H2", "note": "In rev-vdW-DF2 at 325 to 400 °C a dose converts or removes nearly all of the main solid in the one layer within reach, so with a deeper reach it might go on.", "rev-vdW-DF2": 0.0, "r²SCAN+rVV10": 0.0, "optB88-vdW": 0.0, "RPBE": 0.0}, {"member": "AlH3(N(CH3)3)", "note": "No calculated solid limits how fast AlHI2 and AlH2I can leave, so that volatility is assumed. In rev-vdW-DF2 at 250 to 400 °C a dose converts or removes nearly all of the main solid in the one layer within reach, so with a deeper reach it might go on.", "rev-vdW-DF2": 0.0, "r²SCAN+rVV10": 0.0, "optB88-vdW": 0.0, "RPBE": 0.0}, {"member": "AlI3 and then H2", "note": "In rev-vdW-DF2 at 300 to 400 °C a dose converts or removes nearly all of the main solid in the one layer within reach, so with a deeper reach it might go on. Near or below the simulated amounts of I*, DFT's layers rebuild the face or react, so their saturation is unsure, and a real face may go on reacting.", "rev-vdW-DF2": 0.0, "r²SCAN+rVV10": 0.0, "optB88-vdW": 0.0, "RPBE": 0.0}]}]}